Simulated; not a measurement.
{"series": "Adsorption of NF3 on metals with adsorbed O", "what_changes": "the metal, with its usual cover of O", "about": "These values are gathered from the members' own records, and the series may have further members that aren't given here. A pair of members is compared in the methods that have both. The methods disagree on it if two put it in opposite orders, each by more than any stated margin, and it's otherwise too close to tell if one is within that margin. Signs are counted likewise. A percentage is null where the mean size is within the margin. Agreement between methods doesn't show that they're right.", "quantities": [{"quantity": "adsorption energy, in eV", "methods_and_checks": ["Plane-wave PAW DFT, with one adsorbate in a periodic slab's cell. A learned potential proposed the poses, r²SCAN+rVV10 relaxed the best, and the other functionals took its lowest structure, which they relaxed again on metals and left as it was elsewhere, so another form may be lower in them. Each value is for the lowest structure found in which the adsorbate stays whole, counted from the clean slab and the free adsorbate, and is negative for binding. A member that reacted in every start, or in effect in its lowest structure, is missing. Reactions weren't searched for and no barrier was calculated, so a member with no remark on a lower product may be only metastable too. Members can also differ in their cell, as each one's coverage shows, and unlike surfaces in their slab's thickness and in how fully they're ended."], "members": [{"member": "Mo(110), with half a layer of O in threefold hollows (2×1)", "note": "0.9 per nm²; N partly bonded to the surface's Mo at 2.86 Å; the search also met a lower product of a reaction, at -10.71 eV in r²SCAN+rVV10; its class is unchecked against measurements", "r²SCAN+rVV10": -0.32, "rev-vdW-DF2": -0.2, "vdW-DF2": -0.2}, {"member": "Ru(0001), with a quarter layer of O in hcp hollows (2×2)", "note": "1.0 per nm²; N bonded to the surface's Ru at 2.19 Å; the search also met a lower product of a reaction, at -5.64 eV in r²SCAN+rVV10; its class is unchecked against measurements", "r²SCAN+rVV10": -0.71, "rev-vdW-DF2": -0.52}, {"member": "W(110), with half a layer of O in threefold hollows (2×1)", "note": "0.9 per nm²; N partly bonded to the surface's W at 2.83 Å; the search also met a lower product of a reaction, at -10.64 eV in r²SCAN+rVV10; its class is unchecked against measurements", "r²SCAN+rVV10": -0.29, "rev-vdW-DF2": -0.19, "vdW-DF2": -0.19}, {"member": "Ir(111), with a quarter layer of O in fcc hollows (2×2)", "note": "1.0 per nm²; N bonded to the surface's Ir at 2.07 Å; the search also met a lower product of a reaction, at -3.67 eV in r²SCAN+rVV10; its class is unchecked against measurements", "r²SCAN+rVV10": -0.65, "rev-vdW-DF2": -0.42, "vdW-DF2": -0.22}], "agreement": {"margin": 0.05, "all methods": {"on_each_member's_sign": {"agree": 4, "disagree": 0}, "on_each_pair's_order": {"agree": 3, "disagree": 0, "too_close_to_tell": 3}}, "rev-vdW-DF2 against r²SCAN+rVV10": {"on_each_member's_sign": {"agree": 4, "disagree": 0}, "on_each_pair's_order": {"agree": 5, "disagree": 0, "too_close_to_tell": 1}, "mean_difference": 0.16, "mean_absolute_difference_as_percent_of_the_mean_size": 32.5, "mean_absolute_difference_in_changes_between_members_as_percent_of_their_mean_size": 28.9}, "vdW-DF2 against r²SCAN+rVV10": {"on_each_member's_sign": {"agree": 3, "disagree": 0}, "on_each_pair's_order": {"agree": 0, "disagree": 0, "too_close_to_tell": 3}, "mean_difference": 0.217, "mean_absolute_difference_as_percent_of_the_mean_size": 51.6, "mean_absolute_difference_in_changes_between_members_as_percent_of_their_mean_size": 91.7}}}]}